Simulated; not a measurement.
{"formula": "K4PoO4", "space_group": "P-1", "property": "orbital make-up of the electronic states", "method": {"name": "r²SCAN, with Löwdin's projections of the states", "program": "our DFT code", "known_error": "In our tests on 61 crystals, our DFT code and VASP agreed within 0.05 eV on a centre and 1 point on a share nine times in ten, but another choice of orbitals often changes a share by 10 to 60% of itself, and typically moves a centre by 0.1 eV, or by 0.3 for an early metal's d and 0.7 for a metal's p."}, "notes": ["Our DFT code projects the states on free atoms' orbitals, made orthogonal by Löwdin's method, and our own script averages over energy, so counts and shares are approximate.", "A shell's centre is the mean energy of the middle 80% of its filled states, over all its element's atoms, and its marks are the means around their 10% and 90% points. Its count includes its share of the bonds, so a formally empty shell has one too.", "What a shell has below the lowest energy that is counted, as in the 2s bands of N, O and F, is left out, so its count can be short.", "Energies are from the valence-band top, and states are counted down to −12 eV, or −17 for K 3p. A shell may have gaps between its marks, so its centre is a mean and needn't be a level. Weight in a distant band can pull a mark far out, and the centre too.", "The shares of the highest filled and the lowest empty state are means over any states that are degenerate with them. Those within 0.3 eV can differ, since a flatter band nearby can outweigh that state.", "These states are calculated without spin–orbit coupling, which would split Po 6p.", "The remaining notes are on the crystal's structure and ground state.", "Nearly all the compounds of Po from which the hull is built are copies of like elements' compounds, so a missing competing phase is likelier than usual."], "caution": "Some of these results are doubtful; see the notes after them.", "structure": {"cell": {"a": 6.61, "b": 6.741, "c": 9.747, "alpha": 87.73, "beta": 72.18, "gamma": 68.18}, "sites": [["K", "2i", 0.0032, 0.2086, 0.1121], ["K", "2i", 0.1844, 0.289, 0.7091], ["K", "2i", 0.2304, 0.7547, 0.4972], ["K", "2i", 0.4449, 0.7454, 0.1055], ["Po", "2i", 0.4066, 0.2588, 0.2834], ["O", "2i", 0.1994, 0.0689, 0.3254], ["O", "2i", 0.2371, 0.45, 0.1582], ["O", "2i", 0.328, 0.9606, 0.8669], ["O", "2i", 0.4011, 0.5406, 0.7114]], "relaxed_in": "r²SCAN", "starting_structure": "a guess, made by putting other elements into another crystal's structure, with its cell estimated from like compounds, by learned potentials and a fit to DFT's volumes"}, "values": {"filled_shells": {"K 3p": {"electrons_per_atom": 6.0, "centre_eV": -13.19, "lower_mark_eV": -13.9, "upper_mark_eV": -12.7}, "Po 6p": {"electrons_per_atom": 2.0, "centre_eV": -4.12, "lower_mark_eV": -4.4, "upper_mark_eV": -2.7}, "O 2p": {"electrons_per_atom": 5.1, "centre_eV": -1.85, "lower_mark_eV": -4.1, "upper_mark_eV": -0.6}}, "shares_within_0.3_eV_of_the_valence_band_top_percent": {"O 2p": 80, "Po 6p": 5, "the rest": 15}, "shares_within_0.3_eV_of_the_conduction_band_bottom_percent": {"Po 6p": 26, "O 2p": 26, "the rest": 49}, "shares_of_the_highest_filled_state_percent": {"O 2p": 81, "Po 6p": 5, "the rest": 14}, "shares_of_the_lowest_empty_state_percent": {"O 2p": 26, "Po 6p": 20, "the rest": 54}}, "ground_state": {"method": "r²SCAN", "program": "our DFT code", "energy_above_hull_meV_per_atom": 7, "magnetic_order": "none"}, "notes_on_the_results": {"notes": ["The highest energy at which K 3p holds most of the states is −12.58 eV, and the next band begins 1.40 eV above that.", "The rest of the states lies in shells that aren't named, such as most elements' outer s, or in no orbital, as between the atoms. At the conduction-band bottom it is so large that the named shells are a poor description. Most metals' empty p shells aren't projected on, so their neighbours' counts and shares take in part of that weight.", "The remaining notes are on the crystal's structure and ground state.", "The crystal lies 7 meV per atom above another structure of this formula, one built by analogy with a form of K₄PbO₄, in space group P-1 too but with its atoms arranged differently.", "Spin–orbit coupling narrows the gap in r²SCAN little, if at all. In our tests on such compounds of Pb, Bi or Po, that gap was typically 20 to 30% narrower than HSE06's, which may itself be too wide."]}, "run_times": {"this_property": ["Our DFT code, r²SCAN single point with density of states (18 atoms, 60 k-points, 540-point k-mesh for the density of states): 1.8 min on 16 vCPUs (Intel Xeon)."]}}